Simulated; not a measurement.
{"material": "P4₂/mnm TiO₂(100) on P4₂/mnm ZnSb₂O₆(100)", "family": "junctions of semiconductors and insulators", "design": {"substrate": "ZnSb2O6", "film": "TiO2", "fit": 1}, "method": "One abrupt interface between two stoichiometric slabs in vacuum, at 0 K, with the film strained to the substrate. Indices are on the axes of each space group's standard setting. Each crystal was relaxed beforehand in r²SCAN+rVV10 in VASP. The learned potential PET-MAD ranked its faces and endings, and with D3 chose the arrangement, and but for magnetic metals and some other magnets set the film's thinning and inner displacements and each slab's far face, which DFT holds as they are. r²SCAN+rVV10 in our DFT code (PAW, 480 eV, dipole correction) relaxed up to 6 Å on each side of the interface, and the same atoms of each slab alone, for up to three pairs of endings. The values are those of the pair with the highest work of separation less the cost of its two cuts, which is the potential's less what the bare slabs gain in DFT. Band edges are those of the unstrained bulk crystals in HSE06, plus any spin–orbit shift from r²SCAN in VASP, lined up by the atoms' potentials in each slab's middle, and followed to the interface along any field there.", "check_against_measurements": {"summary": "The valence offsets were compared with published measurements on 103 pairs, whatever face was measured, and the conduction offsets on 40, many of them derived from measured gaps. They were 0.91 and 0.93 eV off (root mean square). Half of the valence offsets were within 0.38 eV, but 19 missed by over 1 eV, and the worst by 3.9 eV. Sorted afterwards, those with a face that is said to be made neutral by a partly filled plane, or with a warning of a field, did no better than predicting no change, and those with a gap of over 6 eV were about 1.2 eV off. The work and the dipole are unchecked. About a fifth of the library was added after this comparison: most of its magnets, ordered alloys and semimetals, every crystal of over 24 atoms, and those with Pr, Nd or a noble gas.", "properties": {"valence offset": {"bar": "missed, with a mean error in a change of 0.92 eV, against a bar of 0.35 and 1.76 for predicting no change", "least_change_taken_as_resolved": "0.95 eV"}, "conduction offset": {"bar": "missed, with a mean error in a change of 0.70 eV, against a bar of 0.35 and 1.42 for predicting no change", "least_change_taken_as_resolved": "0.95 eV"}}}, "warnings": ["Nothing tests how far the two crystals would react in time, or whether this interface could be grown. Other faces, endings or oxygen contents can give very different values."], "substrate": {"formula": "ZnSb2O6", "space_group": "P4_2/mnm", "lattice_lengths_A": [4.668, 4.668, 9.299], "face": "(100)", "cells_in_the_ending": 1, "outer_planes_before_relaxing": "O₃, ZnSb₂ at 0.9 Å, O₃ at 1.8 Å, O₃ at 2.3 Å", "on_the_relaxed_bare_face": "each element's outermost atom lies at a depth of 0.0 Å for O, 0.8 Å for Zn and 1.1 Å for Sb", "hse06_gap_eV": 2.81, "r2scan_rvv10_gap_without_spin_orbit_coupling_eV": 1.65, "spin_orbit_coupling_included": true, "bare_ionisation_energy_eV": 9.42, "bare_electron_affinity_eV": 6.61}, "film": {"formula": "TiO2", "space_group": "P4_2/mnm", "lattice_lengths_A": [4.587, 4.587, 2.957], "face": "(100)", "cells_in_the_ending": 1, "outer_planes_before_relaxing": "O, Ti at 0.9 Å, O at 1.8 Å, O at 2.3 Å", "on_the_relaxed_bare_face": "each element's outermost atom lies at a depth of 0.0 Å for O and 0.9 Å for Ti", "note": "The lattice lengths are the unstrained crystal's, and the bare levels the strained film's.", "hse06_gap_eV": 3.37, "r2scan_rvv10_gap_without_spin_orbit_coupling_eV": 2.21, "spin_orbit_coupling_included": false, "bare_ionisation_energy_eV": 8.28, "bare_electron_affinity_eV": 4.9}, "fit": "3 cells of TiO₂(100) on 1 of ZnSb₂O₆(100), with [010] along [010], in 43.4 Å² and 144 atoms; the film is strained by +4.8% and +1.8% in the plane and −3.6% along its normal", "values": {"valence_offset_eV": 0.46, "conduction_offset_eV": 1.02, "work_of_separation_J_per_m2": 2.8, "shortest_distance_across_A": 1.9, "interface_dipole_eV": -0.69, "alignment": "staggered (type II), with the lower conduction edge in ZnSb₂O₆ and the higher valence edge in TiO₂"}, "standard_errors": {}, "definitions": {"valence_offset_eV": "The film's valence edge less the substrate's.", "conduction_offset_eV": "The film's conduction edge less the substrate's.", "work_of_separation_J_per_m2": "The energy to part the interface into two relaxed slabs, with the film still strained.", "shortest_distance_across_A": "The shortest distance between an atom of the substrate and one of the film.", "interface_dipole_eV": "How far joining raises the film's levels against the substrate's, from where a common vacuum level puts them."}, "search": ["the learned potential PET-MAD, with D3's dispersion, relaxed 32 placings, and has a work of separation of 2.79 J/m² for this one", "ZnSb₂O₆ ends, before relaxing and in one cell of its face, in O₃, ZnSb₂ at 0.9 Å, O₃ at 1.8 Å, O₃ at 2.3 Å", "TiO₂ ends, before relaxing and in one cell of its face, in O, Ti at 0.9 Å, O at 1.8 Å, O at 2.3 Å"], "other_endings": [], "bonding": "shortest distance across 1.90 Å (Ti–O, the film's atom first); contacts within 1.17 times their covalent radii and 0.7 Å of both atoms' shortest: Ti–O 6.9 per nm² at 1.90–2.07 Å, O–Sb 4.6 per nm² at 1.98 Å, O–Zn 2.3 per nm² at 2.05 Å", "structure": {"cell_A": [[4.668, 0.0, 0.0], [0.0, 9.299, 0.0], [0.0, 0.0, 50.4]], "symbols": "O O O Zn Sb Sb O O O O O O Zn Sb Sb O O O O O O Zn Sb Sb O O O O O O Zn Sb Sb O O O O O O Zn Sb Sb O O O O O O Zn Sb Sb O O O O O O Zn Sb Sb O O O O O O Zn Sb Sb O O O O Ti O O Ti O O Ti O O Ti O O Ti O O Ti O O Ti O O Ti O O Ti O O Ti O O Ti O O Ti O O Ti O O Ti O O Ti O O Ti O O Ti O O Ti O O Ti O O Ti O O Ti O O Ti O O Ti O O Ti O", "substrate_atoms": 72, "positions_from_the_learned_potential_A": [[2.95, 6.35, 7.13], [2.94, 2.95, 7.13], [3.11, 0.0, 7.29], [2.57, 4.65, 7.97], [2.39, 1.57, 8.28], [2.39, 7.73, 8.27], [1.29, 9.3, 8.99], [1.24, 3.0, 9.07], [1.24, 6.3, 9.07], [3.66, 7.72, 9.74], [3.67, 1.58, 9.74], [3.71, 4.65, 9.69], [0.03, 0.0, 10.63], [4.65, 6.2, 10.57], [4.65, 3.1, 10.57], [0.89, 4.65, 11.45], [0.94, 1.61, 11.5], [0.95, 7.69, 11.5], [3.27, 6.25, 12.01], [3.27, 3.05, 12.01], [3.23, 0.0, 12.05], [2.33, 4.65, 12.93], [2.33, 1.56, 12.93], [2.33, 7.74, 12.93], [1.45, 0.0, 13.81], [1.4, 3.04, 13.86], [1.4, 6.26, 13.86], [3.74, 7.69, 14.33], [3.74, 1.61, 14.33], [3.78, 4.65, 14.38], [0.0, 0.0, 15.26], [0.0, 6.21, 15.26], [0.0, 3.09, 15.26], [0.88, 4.65, 16.14], [0.93, 1.61, 16.19], [0.93, 7.69, 16.19], [3.26, 6.26, 16.66], [3.26, 3.04, 16.66], [3.22, 0.0, 16.71], [2.33, 4.65, 17.59], [2.33, 1.56, 17.59], [2.33, 7.74, 17.59], [1.45, 0.0, 18.48], [1.4, 3.04, 18.52], [1.4, 6.26, 18.52], [3.74, 7.69, 19.0], [3.74, 1.61, 19.0], [3.78, 4.65, 19.04], [0.0, 0.0, 19.93], [0.0, 6.21, 19.93], [0.0, 3.09, 19.93], [0.88, 4.65, 20.82], [0.92, 1.6, 20.86], [0.92, 7.7, 20.86], [3.26, 6.25, 21.33], [3.26, 3.05, 21.33], [3.21, 0.0, 21.37], [2.34, 4.65, 22.26], [2.33, 1.56, 22.26], [2.34, 7.74, 22.26], [1.45, 9.3, 23.16], [1.42, 3.05, 23.2], [1.42, 6.25, 23.19], [3.75, 7.7, 23.65], [3.75, 1.6, 23.66], [3.84, 4.65, 23.67], [0.01, 0.0, 24.61], [0.0, 6.21, 24.58], [0.0, 3.09, 24.6], [0.94, 4.65, 25.48], [0.93, 1.63, 25.53], [0.93, 7.67, 25.52], [0.61, 4.64, 43.27], [0.16, 6.18, 42.35], [3.61, 4.65, 41.53], [1.4, 6.19, 41.05], [2.43, 4.64, 40.14], [3.2, 6.19, 39.26], [0.85, 4.64, 38.83], [0.04, 6.19, 37.93], [3.84, 4.65, 37.03], [1.5, 6.19, 36.61], [2.38, 4.64, 35.72], [3.25, 6.18, 34.82], [0.92, 4.64, 34.4], [0.04, 6.19, 33.5], [3.84, 4.65, 32.61], [1.5, 6.19, 32.19], [2.38, 4.64, 31.29], [3.25, 6.2, 30.41], [0.92, 4.66, 29.99], [0.07, 6.07, 29.12], [3.8, 4.66, 28.21], [1.46, 6.16, 27.75], [2.35, 4.6, 27.01], [3.24, 6.2, 25.96], [0.61, 7.74, 43.27], [0.16, 9.28, 42.35], [3.61, 7.75, 41.53], [1.4, 9.29, 41.05], [2.43, 7.74, 40.14], [3.2, 9.29, 39.26], [0.85, 7.74, 38.83], [0.04, 9.29, 37.93], [3.84, 7.75, 37.03], [1.5, 9.29, 36.61], [2.38, 7.74, 35.72], [3.25, 9.28, 34.82], [0.92, 7.74, 34.4], [0.04, 9.29, 33.5], [3.84, 7.75, 32.61], [1.5, 9.29, 32.19], [2.38, 7.74, 31.29], [3.24, 9.3, 30.41], [0.92, 7.74, 29.97], [4.65, 9.13, 29.04], [3.79, 7.75, 28.18], [1.43, 0.0, 27.74], [2.34, 7.76, 26.79], [3.15, 9.29, 25.98], [0.61, 1.54, 43.27], [0.16, 3.08, 42.35], [3.61, 1.55, 41.53], [1.4, 3.09, 41.05], [2.43, 1.54, 40.14], [3.2, 3.09, 39.26], [0.85, 1.55, 38.83], [0.04, 3.09, 37.93], [3.84, 1.55, 37.03], [1.5, 3.09, 36.61], [2.38, 1.54, 35.72], [3.25, 3.08, 34.82], [0.92, 1.54, 34.4], [0.04, 3.09, 33.5], [3.84, 1.55, 32.61], [1.5, 3.09, 32.19], [2.38, 1.54, 31.29], [3.25, 3.1, 30.41], [0.93, 1.57, 29.98], [0.02, 2.91, 29.09], [3.79, 1.54, 28.19], [1.46, 3.14, 27.76], [2.33, 1.45, 26.8], [3.24, 3.11, 25.97]], "relaxed_positions_A": [[2.95, 6.35, 7.13], [2.94, 2.95, 7.13], [3.11, 0.0, 7.29], [2.57, 4.65, 7.97], [2.39, 1.57, 8.28], [2.39, 7.73, 8.27], [1.29, 9.3, 8.99], [1.24, 3.0, 9.07], [1.24, 6.3, 9.07], [3.66, 7.72, 9.74], [3.67, 1.58, 9.74], [3.71, 4.65, 9.69], [0.03, 0.0, 10.63], [4.65, 6.2, 10.57], [4.65, 3.1, 10.57], [0.89, 4.65, 11.45], [0.94, 1.61, 11.5], [0.95, 7.69, 11.5], [3.27, 6.25, 12.01], [3.27, 3.05, 12.01], [3.23, 0.0, 12.05], [2.33, 4.65, 12.93], [2.33, 1.56, 12.93], [2.33, 7.74, 12.93], [1.45, 0.0, 13.81], [1.4, 3.04, 13.86], [1.4, 6.26, 13.86], [3.74, 7.69, 14.33], [3.74, 1.61, 14.33], [3.78, 4.65, 14.38], [0.0, 0.0, 15.26], [0.0, 6.21, 15.26], [0.0, 3.09, 15.26], [0.88, 4.65, 16.14], [0.93, 1.61, 16.19], [0.93, 7.69, 16.19], [3.26, 6.26, 16.66], [3.26, 3.04, 16.66], [3.22, 0.0, 16.71], [2.33, 4.65, 17.59], [2.33, 1.56, 17.59], [2.33, 7.74, 17.59], [1.45, 0.0, 18.48], [1.4, 3.04, 18.52], [1.4, 6.26, 18.52], [3.74, 7.69, 19.0], [3.74, 1.61, 19.0], [3.78, 4.65, 19.04], [0.0, 0.0, 19.93], [0.0, 6.21, 19.93], [0.0, 3.09, 19.93], [0.88, 4.65, 20.81], [0.92, 1.61, 20.86], [0.92, 7.69, 20.86], [3.26, 6.26, 21.32], [3.26, 3.04, 21.33], [3.21, 0.0, 21.37], [2.34, 4.65, 22.26], [2.33, 1.56, 22.26], [2.33, 7.74, 22.26], [1.45, 9.3, 23.15], [1.42, 3.04, 23.2], [1.42, 6.26, 23.2], [3.75, 7.69, 23.64], [3.74, 1.61, 23.65], [3.84, 4.65, 23.68], [0.0, -0.0, 24.6], [0.0, 6.21, 24.58], [0.0, 3.08, 24.59], [0.94, 4.65, 25.48], [0.92, 1.63, 25.53], [0.92, 7.67, 25.53], [0.61, 4.65, 43.27], [0.15, 6.19, 42.34], [3.6, 4.65, 41.52], [1.39, 6.2, 41.04], [2.42, 4.65, 40.14], [3.19, 6.2, 39.26], [0.84, 4.65, 38.83], [0.04, 6.19, 37.92], [3.83, 4.65, 37.03], [1.49, 6.2, 36.61], [2.37, 4.64, 35.71], [3.25, 6.19, 34.82], [0.91, 4.64, 34.4], [0.04, 6.19, 33.5], [3.83, 4.65, 32.61], [1.49, 6.2, 32.18], [2.37, 4.64, 31.29], [3.25, 6.2, 30.4], [0.92, 4.66, 29.99], [0.05, 6.08, 29.11], [3.81, 4.65, 28.2], [1.48, 6.16, 27.75], [2.35, 4.62, 27.0], [3.24, 6.2, 25.95], [0.61, 7.74, 43.27], [0.15, 9.29, 42.34], [3.6, 7.75, 41.52], [1.39, 9.3, 41.04], [2.42, 7.75, 40.14], [3.19, 9.3, 39.26], [0.84, 7.75, 38.83], [0.04, 9.29, 37.92], [3.83, 7.75, 37.03], [1.49, 9.3, 36.61], [2.37, 7.74, 35.71], [3.25, 9.29, 34.82], [0.91, 7.74, 34.4], [0.04, 9.29, 33.5], [3.83, 7.75, 32.61], [1.49, 9.3, 32.18], [2.37, 7.74, 31.29], [3.24, 9.29, 30.4], [0.91, 7.74, 29.96], [4.64, 9.14, 29.04], [3.8, 7.74, 28.18], [1.44, -0.01, 27.74], [2.33, 7.77, 26.8], [3.15, 9.29, 25.98], [0.61, 1.55, 43.27], [0.15, 3.09, 42.34], [3.6, 1.55, 41.52], [1.39, 3.1, 41.04], [2.42, 1.55, 40.14], [3.19, 3.1, 39.26], [0.84, 1.55, 38.83], [0.04, 3.09, 37.92], [3.83, 1.55, 37.03], [1.49, 3.1, 36.61], [2.37, 1.54, 35.71], [3.25, 3.09, 34.82], [0.91, 1.54, 34.4], [0.04, 3.09, 33.5], [3.83, 1.55, 32.61], [1.49, 3.1, 32.18], [2.37, 1.54, 31.29], [3.25, 3.1, 30.4], [0.92, 1.56, 29.97], [0.02, 2.93, 29.08], [3.8, 1.54, 28.18], [1.47, 3.14, 27.76], [2.33, 1.45, 26.8], [3.24, 3.11, 25.96]], "largest_force_eV_per_A": 0.03}, "notes_on_the_results": {"warnings": ["In the slab of TiO₂, the elements' potentials have shifted from the bulk's by amounts that differ by 0.26 eV, and their mean places its edges."]}, "run_times": ["structure search with the learned potential PET-MAD and D3 (144 atoms): 602 s on 16 vCPUs (AMD EPYC).", "r²SCAN+rVV10 potentials and edges of a bulk crystal in our DFT code, 2 runs (6 to 18 atoms): 4 to 7 s each on 16 vCPUs (AMD EPYC).", "HSE06 band edges of a bulk crystal in our DFT code, 2 runs (6 to 18 atoms): 6 to 8 s each on 16 vCPUs (AMD EPYC).", "r²SCAN+rVV10 relaxation of a slab in our DFT code, 3 runs (72 to 144 atoms): 44 to 180 s each on 16 vCPUs (AMD EPYC, Intel Xeon).", "r²SCAN+rVV10 single point of a slab in our DFT code, 3 runs (72 to 144 atoms): 25 to 160 s each on 16 vCPUs (Intel Xeon)."]}